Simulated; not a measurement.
{"subject": "Segregation of Ni to the Σ11 (332)[1-10] symmetric tilt boundary of Mo (bcc)", "series": ["Guests at the Σ11 (332)[1-10] symmetric tilt boundary of Mo (bcc), in which the guest changes", "Ni at the grain boundaries of Mo (bcc), in which the boundary changes", "Ni at the Σ11 (332)[1-10] symmetric tilt boundary of bcc metals, in which the host changes"], "method": "Plane-wave PAW r²SCAN, at a cutoff of 480 eV, with no spin–orbit coupling, zero-point energy or entropy. The periodic cell has 152 sites and one guest for every 0.93 nm² of the boundary, 10.3 Å from its images. Its size is fixed, and its second boundary, whose atoms are held, is 13.0 Å away. The learned potential PET-MAD proposed forms at the boundary from 21 starts. r²SCAN relaxed 7 of those forms, mostly the likeliest to be lowest. The perfect crystal, in a cell of 128 sites, was searched likewise. The starts had the guest both on sites and in holes, and an atom that it replaces goes to the perfect crystal. A guest beside a vacancy wasn't tried, and a large one may lie lower there. Relaxations ran to 0.015 eV/Å, looser than the program's default, on 4 k-points with a Gaussian smearing of 0.25 eV. Each energy is a single point on 24 k-points, at a smearing of 0.15 eV, with a search for lower electronic states, extrapolated to no smearing. In those the program solves a few k-points and interpolates to the rest, which isn't its default, and the search's trials take a coarser mesh. The other cells' meshes are about as dense. The other methods are such single points on r²SCAN's lowest structures, scaled to their own volume of Mo: PBEsol (360 eV, lengths × 0.9932) and RPBE (360 eV, lengths × 1.008). Neighbours are an element's atoms up to 1.25 times as far as its nearest. A segregation energy is a form's energy less that of the guest's lowest form in the perfect crystal, so a negative one means that the boundary binds it. Whether the guest would dissolve or precipitate isn't tested.", "known_errors": "In our tests on 14 cases in metals, twice the area moved the lowest segregation energy by 0.04 eV on average (6% of the mean size, and at most 0.20 eV), and the change in the work of separation by 0.05 eV on average (5% of the mean size, and at most 0.39 eV). Harder searches on other potentials found a form over 0.05 eV lower, in the bulk or at the boundary, in none of 40 random cases, and on the faces in 1 of 40.", "lab_check": "This sort missed its lab check, of segregation energies in metals. Differences between guests' enthalpies in one metal were off by 0.43 eV, or 139% of their measured size. The median of three of our higher-energy boundaries stood for a polycrystal. Ours is the lowest site's energy at 0 K, while a measurement is made hot, and averages over many sites.", "clean_boundary": {"method": "r²SCAN", "crystal": "bcc", "sigma": 11, "disorientation_deg": 50.48, "energy_J_m2": 1.934, "excess_volume_A": 0.22, "work_of_separation_J_m2": 4.58, "roomiest_hole_radius_A": 2.0, "roomiest_hole_radius_in_the_bulk_A": 1.76, "repeat_in_coincidence_cells": 1, "found_by": "A search of 5,443 trials on interatomic potentials, ranked by the learned PET-MAD, varied the grains' slide, the boundary's number of atoms and its repeat, at the crystal's composition. r²SCAN relaxed the lowest candidates, and this is the lowest of those that ended soundly, or the simplest that ties with it. Another form lies within 3% of its energy."}, "in_the_perfect_crystal": [{"form": "in place of Mo", "r²SCAN": {"site_without_the_guest": {"neighbours": "14 Mo at a mean 2.91 Å", "Voronoi_volume_A3": 15.6}, "guest_to_neighbours_A": {"Mo": [2.73, 2.73, 2.73, 2.73, 2.73, 2.74, 2.74, 2.74, 3.09, 3.09, 3.1, 3.1, 3.1, 3.1]}, "guest_Voronoi_volume_A3": 15.5, "largest_move_of_the_host_A": 0.06, "guest_Bader_charge_e": -0.45}}], "at_the_boundary": [{"form": "in place of Mo, 0.7 Å from the plane", "such_places_per_nm2": 8.59, "r²SCAN": {"site_without_the_guest": {"neighbours": "12 Mo at a mean 2.84 Å", "Voronoi_volume_A3": 15.6}, "guest_to_neighbours_A": {"Mo": [2.48, 2.51, 2.6, 2.66, 2.67, 2.78, 2.88, 2.89, 2.9, 2.91, 3.0]}, "guest_Voronoi_volume_A3": 14.8, "largest_move_of_the_host_A": 0.22, "guest_Bader_charge_e": -0.68, "segregation_energy_eV": -1.54}}, {"form": "in place of Mo, 1.9 Å from the plane", "such_places_per_nm2": 8.59, "r²SCAN": {"site_without_the_guest": {"neighbours": "12 Mo at a mean 2.83 Å", "Voronoi_volume_A3": 15.5}, "guest_off_that_site_A": 0.32, "guest_to_neighbours_A": {"Mo": [2.47, 2.53, 2.54, 2.68, 2.68, 2.86, 2.87, 2.87, 2.91, 2.94, 2.95]}, "guest_Voronoi_volume_A3": 14.9, "largest_move_of_the_host_A": 0.55, "guest_Bader_charge_e": -0.66, "segregation_energy_eV": -1.18}}, {"form": "interstitial, 0.7 Å from the plane", "such_places_per_nm2": 8.59, "r²SCAN": {"nearest_site_of_the_clean_cell_A": 1.84, "guest_to_neighbours_A": {"Mo": [2.3, 2.3, 2.33, 2.6, 2.6, 2.68, 2.69, 2.81, 2.82]}, "guest_Voronoi_volume_A3": 13.1, "largest_move_of_the_host_A": 0.68, "guest_Bader_charge_e": -0.74, "segregation_energy_eV": -0.69}}, {"form": "interstitial, 2.1 Å from the plane", "such_places_per_nm2": 8.59, "r²SCAN": {"nearest_site_of_the_clean_cell_A": 1.35, "guest_to_neighbours_A": {"Mo": [2.3, 2.31, 2.34, 2.56, 2.56, 2.71, 2.71, 2.85, 2.86]}, "guest_Voronoi_volume_A3": 13.3, "largest_move_of_the_host_A": 1.03, "guest_Bader_charge_e": -0.75, "segregation_energy_eV": -0.48}}, {"form": "in place of Mo, 3.1 Å from the plane (the tightest site)", "such_places_per_nm2": 8.59, "r²SCAN": {"site_without_the_guest": {"neighbours": "12 Mo at a mean 2.85 Å", "Voronoi_volume_A3": 15.3}, "guest_off_that_site_A": 0.43, "guest_to_neighbours_A": {"Mo": [2.48, 2.5, 2.54, 2.7, 2.71, 2.74, 2.82, 2.82, 2.84, 2.84, 3.09]}, "guest_Voronoi_volume_A3": 14.5, "largest_move_of_the_host_A": 0.6, "guest_Bader_charge_e": -0.63, "segregation_energy_eV": -0.41}}, {"form": "in place of Mo, 1.0 Å from the plane (the roomiest site)", "such_places_per_nm2": 8.59, "r²SCAN": {"site_without_the_guest": {"neighbours": "13 Mo at a mean 2.99 Å", "Voronoi_volume_A3": 17.8}, "guest_to_neighbours_A": {"Mo": [2.71, 2.71, 2.72, 2.73, 2.76, 2.86, 2.87, 2.88, 2.96, 3.09, 3.22, 3.24, 3.24]}, "guest_Voronoi_volume_A3": 16.8, "largest_move_of_the_host_A": 0.57, "guest_Bader_charge_e": -0.42, "segregation_energy_eV": -0.29}}], "lowest_form": {"segregation_energy_eV": {"r²SCAN": -1.54, "PBEsol": -1.4, "RPBE": -1.3}, "agreement": "The methods agree on the sign. In r²SCAN, PBEsol and RPBE the boundary binds the guest. They span 0.24 eV, or 16% of the largest."}, "cohesion": {"method": "The cell is parted at the weakest cut that was found for the clean boundary (others may be as weak) by 13 Å of vacuum, with a dipole correction, and relaxed. The change in the work of separation is the guest's energy on the faces less that in its lowest form at the boundary (Rice and Wang's measure), so a positive one strengthens it and a negative one embrittles it. This is ideal brittle parting, with no plasticity, and it matters only as far as the guest gathers there. r²SCAN relaxed 3 of the potential's forms on the faces. Some places that would also draw an added Mo atom out of the perfect crystal aren't counted for an added guest.", "lab_check": "This sort passed its lab check, of the sign of a guest's effect on cohesion in metals. Most of those measurements are loose, and the size of the change is unchecked.", "with_the_guest_in_its_lowest_form_on_or_just_under_either_face": {"form": "in place of Mo, 0.2 Å beneath the outermost plane of a face", "r²SCAN": {"site_without_the_guest": {"neighbours": "7 Mo at a mean 2.78 Å"}, "guest_to_neighbours_A": {"Mo": [2.32, 2.62, 2.63, 2.67, 2.87, 2.87, 2.88]}, "largest_move_of_the_host_A": 0.05, "guest_Bader_charge_e": -0.54, "change_in_work_function_eV": 0.1, "segregation_energy_eV": -1.31}, "change_in_work_of_separation_eV_per_guest": {"r²SCAN": 0.23, "PBEsol": 0.12, "RPBE": 0.05}, "at_this_coverage": {"r²SCAN": {"J_m2": 0.04, "percent_of_the_clean_work": 0.9}}, "agreement": "In r²SCAN and PBEsol it raises the work of separation of the boundary. In RPBE the value is within 0.05 eV of zero. They span 0.18 eV, or 78% of the largest."}, "with_the_guest_left_where_that_cut_finds_it": "the same form"}, "structure": {"about": "The lowest form at the boundary, relaxed in r²SCAN, in Å, from the guest outwards. The boundary is normal to z.", "cell": [[8.912, 5.225, 0.0], [-8.912, 5.225, 0.0], [0.0, 0.0, 25.967]], "atoms": "Ni 0.00 0.00 0.00; Mo 0.00 0.38 2.45; Mo 0.00 0.57 -2.45; Mo 0.00 -2.30 -1.20; Mo -2.26 1.40 -0.10; Mo 2.26 1.41 -0.11; Mo -0.01 -2.46 1.29; Mo -2.18 -0.84 -1.70; Mo 2.18 -0.84 -1.70; Mo 2.18 -1.04 1.61; Mo -2.19 -1.03 1.61; Mo -0.01 2.71 1.28; Mo 0.00 2.89 -1.21; Mo 0.00 -1.80 -3.80; Mo 2.21 1.80 3.11; Mo -2.22 1.80 3.11; Mo 0.00 -1.96 3.80; Mo -2.22 1.98 -3.08; Mo 2.22 1.98 -3.09; Mo 2.21 -3.73 -0.25; Mo -2.21 -3.73 -0.25; Mo 4.47 0.07 0.01; Mo -4.47 0.07 0.01; Mo 2.22 -0.38 -4.45; Mo -2.23 -0.38 -4.44; Mo 2.21 -0.56 4.44; Mo 0.00 3.24 3.80; Mo -2.22 -0.56 4.44; Mo 2.22 -3.24 -3.10; Mo -2.22 -3.24 -3.10; Mo 0.00 3.41 -3.81; Mo 2.22 -3.41 3.10; Mo 4.44 0.40 2.51; Mo -2.23 -3.41 3.10; Mo 4.45 0.57 -2.47; Mo -4.45 0.57 -2.47; Mo -4.45 0.40 2.51; Mo 0.00 -5.14 0.02; Mo 4.44 -2.31 -1.22; Mo -4.44 -2.31 -1.22; Mo 0.00 0.87 5.15; Mo 0.00 1.06 -5.14; Mo 4.46 -2.47 1.30; Mo -4.47 -2.47 1.30; Mo 0.00 -4.67 -2.47; Mo 0.00 -4.85 2.52; Mo 4.44 -1.80 -3.80; Mo -4.45 -1.80 -3.80; Mo 4.44 -1.97 3.81; Mo -4.45 -1.97 3.81; Mo 0.00 -1.31 -6.48; Mo 0.00 -4.17 -5.13; Mo 2.22 2.29 5.80; Mo -2.23 2.29 5.80; Mo 0.00 -1.51 6.48; Mo 2.23 2.48 -5.80; Mo -2.23 2.48 -5.80; Mo 0.00 -4.36 5.15; Mo 2.22 -2.74 -5.81; Mo -2.23 -2.74 -5.81; Mo 4.45 0.87 5.15; Mo -4.46 0.87 5.15; Mo 2.22 -2.94 5.80; Mo -2.23 -2.94 5.80; Mo 4.45 1.05 -5.14; Mo -4.46 1.05 -5.13; Mo 6.68 -0.89 -1.76; Mo -6.68 -0.89 -1.76; Mo 6.68 -1.05 1.68; Mo -6.69 -1.06 1.68; Mo 0.00 3.71 6.48; Mo 2.22 -0.09 7.15; Mo -2.23 -0.09 7.15; Mo 2.22 0.12 -7.16; Mo -2.23 0.12 -7.16; Mo 0.00 3.91 -6.48; Mo -0.01 1.33 7.82; Mo -0.01 1.54 -7.81; Mo 4.45 -1.31 -6.48; Mo -4.46 -1.31 -6.48; Mo 4.45 -1.51 6.48; Mo -4.46 -1.51 6.48; Mo 6.68 -0.38 -4.45; Mo -6.69 -0.38 -4.45; Mo 6.68 -0.57 4.44; Mo -6.69 -0.57 4.45; Mo -0.01 -3.68 -7.81; Mo 0.00 -3.89 7.83; Mo 2.22 -2.24 -8.52; Mo -2.23 -2.24 -8.52; Mo 4.45 1.34 7.83; Mo -4.46 1.34 7.83; Mo 4.45 1.55 -7.81; Mo -4.46 1.55 -7.81; Mo 2.22 -2.46 8.50; Mo -2.23 -2.46 8.51; Mo 0.00 -0.83 -9.15; Mo 2.22 2.76 8.51; Mo -0.01 -1.04 9.16; Mo -2.23 2.76 8.51; Mo 2.22 2.98 -8.52; Mo -2.23 2.98 -8.52; Mo 6.68 -0.09 7.15; Mo 6.68 0.12 -7.16; Mo -6.69 -0.09 7.15; Mo -6.69 0.12 -7.16; Mo -0.01 4.18 9.16; Mo 2.22 0.61 -9.85; Mo 2.22 0.39 9.86; Mo -2.23 0.61 -9.85; Mo -2.23 0.39 9.86; Mo 0.00 4.39 -9.15; Mo 4.45 -0.83 -9.15; Mo -4.46 -0.83 -9.15; Mo 4.45 -1.04 9.16; Mo -4.46 -1.04 9.16; Mo 0.00 2.05 -10.44; Mo -0.01 1.79 10.50; Mo 0.00 -3.18 -10.44; Mo -0.01 -3.43 10.50; Mo 4.45 2.05 -10.44; Mo -4.46 2.05 -10.44; Mo 4.45 1.79 10.50; Mo -4.46 1.79 10.50; Mo 2.22 -1.99 11.20; Mo -2.23 -1.99 11.20; Mo 0.00 -0.31 -11.66; Mo 2.22 -1.72 -11.35; Mo -2.23 -1.72 -11.35; Mo 0.00 -0.56 11.79; Mo 2.22 3.24 11.20; Mo -2.23 3.24 11.20; Mo 6.68 0.61 -9.85; Mo 6.68 0.39 9.86; Mo -6.69 0.61 -9.85; Mo -6.69 0.39 9.86; Mo 2.22 3.50 -11.35; Mo -2.23 3.50 -11.35; Mo 4.45 -0.31 -11.66; Mo -4.46 -0.31 -11.66; Mo 4.45 -0.56 11.79; Mo -4.46 -0.56 11.79; Mo 0.00 4.91 -11.66; Mo 0.00 4.66 11.79; Mo 2.22 0.89 12.70; Mo -2.23 0.89 12.70; Mo 0.00 2.30 -12.96; Mo 0.00 -2.92 -12.96; Mo 4.45 2.30 -12.96; Mo -4.46 2.30 -12.96; Mo 6.68 0.89 12.70; Mo -6.69 0.89 12.70"}, "run_times": ["relaxations with the learned potential PET-MAD, which propose the guest's sites, 3 runs (128 to 152 atoms): 81 to 167 s each on 16 vCPUs (AMD EPYC, Intel Xeon).", "r²SCAN relaxation, 9 runs (128 to 152 atoms): 139 to 1,303 s each on 8 vCPUs (AMD EPYC, AMD EPYC 9755, Intel Xeon).", "r²SCAN relaxation, in which at least one calculation stopped for want of memory, 2 runs: 397 to 424 s each on 8 vCPUs (AMD EPYC).", "r²SCAN relaxation (128 atoms): 18 s on one H200.", "r²SCAN relaxation, 7 runs (129 to 152 atoms): 16 to 53 s each on one H100.", "r²SCAN single point, with a search for lower electronic states, in the DFT code, 9 runs (128 to 153 atoms): 35 to 75 s each on one H100.", "r²SCAN single point, with a search for lower electronic states, in the DFT code (128 atoms): 38 s on one H200.", "PBEsol stresses of the perfect crystal, for its lattice, in the DFT code (1 atoms): 5 s on 16 vCPUs (AMD EPYC).", "PBEsol single point, with a search for lower electronic states, in the DFT code (128 atoms): 30 s on one H200.", "PBEsol single point, with a search for lower electronic states, in the DFT code, 5 runs (128 to 152 atoms): 22 to 43 s each on one H100.", "RPBE stresses of the perfect crystal, for its lattice, in the DFT code (1 atoms): 4 s on 16 vCPUs (AMD EPYC).", "RPBE single point, with a search for lower electronic states, in the DFT code, 2 runs (128 atoms): 15 to 21 s each on one H200.", "r²SCAN relaxation, 5 runs (152 to 153 atoms): 878 to 1,843 s each on 16 vCPUs (AMD EPYC, Intel Xeon).", "r²SCAN relaxation, in which at least one calculation stopped for want of memory, 2 runs: 779 to 1,807 s each on 16 vCPUs (AMD EPYC, Intel Xeon).", "r²SCAN relaxation (152 atoms): 504 s on 32 vCPUs (AMD EPYC).", "r²SCAN single point, with a search for lower electronic states, in the DFT code (152 atoms): 2,032 s on 16 vCPUs (Intel Xeon).", "RPBE single point, with a search for lower electronic states, in the DFT code, 4 runs (152 atoms): 32 to 36 s each on one H100."]}